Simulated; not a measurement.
{"formula": "Zr2Ir3Al9", "space_group": "Cmcm", "property": "Bader charges", "method": {"name": "r²SCAN, with Bader's analysis of the density", "program": "our DFT code", "known_error": "In our tests on over 100 crystals, our DFT code's and VASP's mean charges of an element differed by 0.01 e in the median, and by about 0.3 e at most, in perchlorates, where our DFT code's match a calculation with all the electrons."}, "notes": ["Sites are numbered by element in the order of the structure's list, and are given only where an element's atoms differ by 0.05 e or more.", "A Bader charge is not an oxidation state: in a salt it's usually smaller, and in an alloy it also counts how the atoms share the space.", "Our own script averages the atoms' charges, and gives any maximum of the density on a bond between two like atoms of a non-metal or metalloid to those atoms.", "Electrons between the atoms, as in an electride, count as an atom's unless the density has a maximum there.", "The values leave out spin–orbit coupling."], "structure": {"cell": {"a": 12.867, "b": 7.463, "c": 9.191}, "sites": [["Zr", "8g", 0.1609, 0.1675, 0.25], ["Ir", "4a", 0, 0, 0], ["Ir", "8e", 0.3272, 0, 0], ["Al", "4c", 0, 0.8751, 0.25], ["Al", "8f", 0, 0.3323, 0.0553], ["Al", "8g", 0.107, 0.5541, 0.25], ["Al", "16h", 0.1681, 0.1666, 0.5757]], "relaxed_in": "r²SCAN", "starting_structure": "a guess, made by putting other elements into another crystal's structure, and relaxing or resizing it with learned potentials"}, "values": {"mean_charges_e": {"Zr": 1.38, "Ir": -5.34, "Al": 1.48}, "charges_of_unlike_sites_e": {"Ir1": -5.4, "Ir2": -5.31, "Al1": 1.16, "Al2": 1.67, "Al3": 1.2, "Al4": 1.59}, "mean_basin_volumes_Å3": {"Zr": 15.7, "Ir": 37.7, "Al": 8.5}}, "ground_state": {"method": "r²SCAN", "program": "our DFT code", "energy_above_hull_meV_per_atom": 0, "magnetic_order": "none"}, "run_times": {"this_property": ["Our DFT code, r²SCAN single point with Bader charges (28 atoms, 192 k-points): 35 s on 16 vCPUs (AMD EPYC)."]}}